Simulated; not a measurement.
{"formula": "RhP3O9", "space_group": "P-1", "property": "elastic stiffness", "method": {"name": "r²SCAN, from the stresses under strains of about 1% with the atoms relaxed, at 0 K", "program": "dft", "known_error": "In our tests of r²SCAN on semiconductors and insulators without moments, the bulk modulus was typically 6% from the measured one (167 crystals), and the shear modulus 4%, mostly too high (57)."}, "notes": ["The constants are the independent ones, in Voigt's notation, with x along a and y in the plane of a and b.", "The first three moduli are a polycrystal's, as Hill's means of Reuss's and Voigt's bounds, and they give the sound speeds and the Debye temperature. The hydrostatic bulk modulus is a single crystal's, in the limit of zero pressure. The minimum conductivity is Cahill's estimate of what vibrations alone would carry in the same solid fully disordered, at high temperature, and isn't the crystal's.", "An elastically stable crystal can still have unstable vibrations.", "The remaining notes are on the crystal's structure and ground state.", "In our tests on compounds of Rh, Ir, Pd, Pt or Au with oxygen or a halogen, the gap in r²SCAN was typically 30 to 50% narrower than HSE06's, which may itself be too wide."], "caution": "Some of these results are doubtful; see the notes after them.", "structure": {"cell": {"a": 4.998, "b": 7.057, "c": 10.336, "alpha": 98.31, "beta": 92.12, "gamma": 92.09}, "sites": [["Rh", "1a", 0, 0, 0], ["Rh", "1g", 0, 0.5, 0.5], ["P", "2i", 0.2358, 0.3063, 0.2311], ["P", "2i", 0.4762, 0.047, 0.8203], ["P", "2i", 0.4998, 0.3377, 0.6419], ["O", "2i", 0.0843, 0.2941, 0.352], ["O", "2i", 0.0901, 0.2646, 0.1006], ["O", "2i", 0.186, 0.0776, 0.8435], ["O", "2i", 0.2034, 0.3573, 0.6262], ["O", "2i", 0.3296, 0.8811, 0.068], ["O", "2i", 0.337, 0.6582, 0.4763], ["O", "2i", 0.3807, 0.5115, 0.2372], ["O", "2i", 0.452, 0.8583, 0.3055], ["O", "2i", 0.4858, 0.1716, 0.2333]], "relaxed_in": "r²SCAN", "starting_structure": "a guess, made by putting other elements into another crystal's structure, and relaxing or resizing it with learned potentials"}, "values": {"bulk_modulus_GPa": 26.8, "shear_modulus_GPa": 32.6, "young_modulus_GPa": 69.5, "poisson_ratio": 0.07, "elastically_stable": true, "elastic_constants_GPa": {"C11": 83.1, "C12": 9.8, "C13": 21.0, "C22": 48.4, "C23": 3.6, "C33": 72.9, "C44": 61.2, "C55": 52.4, "C66": 19.3, "C14": -13.4, "C15": -6.7, "C16": -1.9, "C24": -6.1, "C25": -13.8, "C26": 1.8, "C34": 7.5, "C35": -15.7, "C36": -7.6, "C45": 1.0, "C46": -2.1, "C56": -8.6}, "density_g_per_cm3": 3.13, "hydrostatic_bulk_modulus_GPa": 23.2, "bulk_modulus_bounds_GPa": [23.2, 30.4], "shear_modulus_bounds_GPa": [27.2, 37.9], "universal_anisotropy_index": 2.3, "bulk_over_shear_modulus": 0.82, "young_moduli_along_x_y_z_GPa": [72.0, 43.6, 57.1], "linear_compressibilities_along_x_y_z_per_TPa": [7.55, 21.5, 14.0], "longitudinal_sound_speed_km_per_s": 4.73, "transverse_sound_speed_km_per_s": 3.22, "mean_sound_speed_km_per_s": 3.51, "debye_temperature_K": 436, "minimum_lattice_thermal_conductivity_W_per_m_K": 1.1}, "ground_state": {"method": "r²SCAN", "program": "dft", "energy_above_hull_meV_per_atom": 0, "magnetic_order": "none"}, "notes_on_the_results": {"notes": ["The crystal is so anisotropic that its polycrystal's shear modulus, and what follows from that, is only a rough guide."]}, "run_times": {"this_property": ["r²SCAN relaxation in a fixed cell for the elastic constants, 13 runs (26 atoms, 60 k-points): from 15 s to 52 s (both of those: 6 steps) on 16 vCPUs, summing to 5.5 min."]}}